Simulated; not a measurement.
{"formula": "Ba3Ho2WO9", "space_group": "P-3m1", "property": "band gap", "method": {"name": "HSE06, without phonons or spin–orbit coupling, but for the values that name the coupling", "program": "our DFT code", "known_error": "In our tests on 25 oxides of early transition metals to which it gave 2 to 4 eV, HSE06 missed the measured gap, mostly an edge of absorption, by 0.4 eV on average, and was usually too wide."}, "notes": ["Real 4f levels can lie within the gap, and absorb light below it.", "The remaining notes are on the crystal's structure and ground state.", "Ho is calculated as trivalent, with its 4f electrons held in the core, so their moment and levels are left out. Its PAW file is pslibrary's, regenerated with an added f projector that was set by agreement with VASP.", "The ground state's values with spin–orbit coupling are our DFT code's without it, plus the changes that VASP finds in r²SCAN, since our DFT code can't add it with our PAW files that hold 4f electrons in the core."], "values": {"band_gap_eV": 3.87, "gap_type": "indirect", "valence_top_at": "A", "conduction_bottom_at": "Γ", "least_direct_gap_eV": 3.94, "least_direct_gap_at": "Γ", "band_gap_with_spin_orbit_eV": 3.78, "least_direct_gap_with_spin_orbit_eV": 3.85}, "structure": {"cell": {"a": 6.02, "c": 7.353}, "sites": [["Ba", "1a", 0, 0, 0], ["Ba", "2d", "1/3", "2/3", 0.3146], ["Ho", "2d", "1/3", "2/3", 0.8294], ["W", "1b", 0, 0, 0.5], ["O", "3e", 0.5, 0, 0], ["O", "6i", 0.1517, 0.8483, 0.6499]], "relaxed_in": "r²SCAN", "starting_structure": "a guess, made by putting other elements into another crystal's structure, and relaxing or resizing it with learned potentials"}, "ground_state": {"method": "r²SCAN", "program": "our DFT code", "energy_above_hull_meV_per_atom": 0, "band_gap_eV": 2.93, "band_gap_with_spin_orbit_eV": 2.84, "magnetic_order_without_4f_moments": "none"}, "notes_on_the_results": {"notes": ["The gap with spin–orbit coupling is HSE06's, less the 0.09 eV that the coupling takes from the gap in VASP's r²SCAN on this structure. That is only an estimate. The least direct gap with it is estimated in the same way. The coupling can't be added in our DFT code, since our PAW files with 4f electrons in the core are only scalar-relativistic."]}, "run_times": {"this_property": ["Our DFT code, HSE06 single point with band energies (15 atoms, 36 k-points, bands at 2 k-points): 47 s on 16 vCPUs (Intel Xeon)."]}}